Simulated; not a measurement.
{"formula": "BaLaSb2Te6", "space_group": "P2_1/c", "property": "band gap", "method": {"name": "HSE06, without phonons or spin–orbit coupling, but for the values that name the coupling", "program": "dft", "known_error": "In our tests on 27 semiconductors to which it gave under 1 eV, HSE06 missed the measured gap by 0.2 eV on average."}, "notes": ["HSE06's band edges were sought on its k-mesh, at points where the ground state's bands lie at or near their edges, and where its own levels pointed to a narrower gap. So a place that symmetry doesn't fix is usually taken from those bands, and is only rough.", "The change that spin–orbit coupling makes to the gap is from HSE06 made self-consistent with it.", "Coordinates of k are in the reciprocal axes of the conventional cell."], "values": {"band_gap_eV": 0.42, "gap_type": "indirect", "valence_top_at": "zone-boundary point k = (0.5, 0.5, 0)", "conduction_bottom_at": "near k = (0.01, 0.06, 0.38)", "least_direct_gap_eV": 0.86, "least_direct_gap_at": "near k = (0.41, 0.42, −0.25)", "band_gap_with_spin_orbit_eV": 0.38, "least_direct_gap_with_spin_orbit_eV": 0.79}, "structure": {"cell": {"a": 4.568, "b": 16.243, "c": 18.278, "beta": 92.72}, "sites": [["Ba", "4e", 0.2441, 0.2131, 0.3303], ["La", "4e", 0.2212, 0.1291, 0.5928], ["Sb", "4e", 0.2173, 0.6208, 0.472], ["Sb", "4e", 0.2424, 0.5214, 0.6957], ["Te", "4e", 0.1899, 0.5355, 0.2051], ["Te", "4e", 0.2153, 0.0787, 0.9126], ["Te", "4e", 0.262, 0.1645, 0.1303], ["Te", "4e", 0.2642, 0.7115, 0.0206], ["Te", "4e", 0.2675, 0.6751, 0.7786], ["Te", "4e", 0.3022, 0.0163, 0.4365]], "relaxed_in": "r²SCAN+rVV10", "starting_structure": "a guess, made by putting other elements into another crystal's structure, and relaxing or resizing it with learned potentials"}, "ground_state": {"method": "r²SCAN+rVV10", "program": "dft", "energy_above_hull_meV_per_atom": 0, "band_gap_eV": 0.2, "band_gap_with_spin_orbit_eV": 0.17, "magnetic_order": "none"}, "run_times": {"this_property": ["HSE06 single point with band energies, 8 runs (40 atoms, 4 k-points): from 68 s (bands at 1 k-point) to 5.6 min (bands at 21 k-points) on 32 vCPUs (Intel Xeon), summing to 29 min.", "HSE06+SOC single point with band energies (40 atoms, 4 k-points, bands at 4 k-points): 20 min on 32 vCPUs (Intel Xeon).", "Together these used 26 vCPU-hours."]}}